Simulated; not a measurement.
{"series": "Local modes of N_i in 4H-SiC, by charge", "what_changes": "the charge", "about": "These values are gathered from the members' own records, and the series may have further members that aren't given here. A pair of members is compared in the methods that have both. The methods disagree on it if two put it in opposite orders, each by more than any stated margin, and it's otherwise too close to tell if one is within that margin. Signs are counted likewise. A percentage is null where the mean size is within the margin. Agreement between methods doesn't show that they're right.", "quantities": [{"quantity": "the harmonic wavenumber of the highest local vibrational mode of the defect's light atoms and their neighbours, in cm⁻¹", "methods_and_checks": ["Plane-wave PAW DFT in VASP, by finite displacements, in cells of 64 to 224 sites. Each method relaxes the defect itself, on one fixed lattice. A mode counts as local only outside the host's phonon bands, so a defect with none may still vibrate faster than one whose mode lies in a gap between them. Another method's value is for the mode that is highest in r²SCAN, though it may not be that method's own highest. It's r²SCAN's value times their ratio, which may be from a smaller cell or fewer k-points. A small v is a vacancy. For modes of heavier atoms, r²SCAN passed a check against 45 measured lines in semiconductors, with none in an oxide. It found no mode for one. Its harmonic values of the rest were 2.0% off on average and 9% at worst, and its changes between defects in one host were 8% off, with the right sign in 269 of the 270 that were over 3%. HSE06 was about 2% off, and PBEsol and RPBE 3 to 4% too low."], "members": [{"member": "-1", "note": "In r²SCAN it lies 37% above the host's phonon bands. The light atom with the largest share is N (65%), which is nearest to C at 1.44 Å and Si at 1.64 Å.", "r²SCAN": 1310.0, "PBEsol": 1309.0, "RPBE": 1288.0}, {"member": "0", "note": "In r²SCAN it lies 39% above the host's phonon bands. The light atom with the largest share is N (47%), which is nearest to C at 1.38 Å and Si at 1.68 Å.", "r²SCAN": 1331.0, "HSE06": 1366.0, "PBEsol": 1325.0, "RPBE": 1312.0}, {"member": "+1", "note": "In r²SCAN it lies 48% above the host's phonon bands. The light atom with the largest share is N (48%), which is nearest to C at 1.32 Å and Si at 1.74 Å.", "r²SCAN": 1418.0, "HSE06": 1472.0, "PBEsol": 1404.0, "RPBE": 1392.0}], "agreement": {"margin": 10.0, "all methods": {"on_each_member's_sign": {"agree": 3, "disagree": 0}, "on_each_pair's_order": {"agree": 3, "disagree": 0}}, "PBEsol against r²SCAN": {"on_each_member's_sign": {"agree": 3, "disagree": 0}, "on_each_pair's_order": {"agree": 3, "disagree": 0}, "mean_difference": -7.0, "mean_absolute_difference_as_percent_of_the_mean_size": 0.5, "mean_absolute_difference_in_changes_between_members_as_percent_of_their_mean_size": 12.0}, "RPBE against r²SCAN": {"on_each_member's_sign": {"agree": 3, "disagree": 0}, "on_each_pair's_order": {"agree": 3, "disagree": 0}, "mean_difference": -22.3, "mean_absolute_difference_as_percent_of_the_mean_size": 1.7, "mean_absolute_difference_in_changes_between_members_as_percent_of_their_mean_size": 6.5}, "HSE06 against r²SCAN": {"on_each_member's_sign": {"agree": 2, "disagree": 0}, "on_each_pair's_order": {"agree": 1, "disagree": 0}, "mean_difference": 44.5, "mean_absolute_difference_as_percent_of_the_mean_size": 3.2, "mean_absolute_difference_in_changes_between_members_as_percent_of_their_mean_size": 21.8}}}]}